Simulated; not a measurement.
{"step": "HCO* → CH* + O*", "face": "RhAl(110)", "method": "r²SCAN+rVV10 single points in two plane-wave PAW programs, our DFT code and VASP 6.6.1 (at 600 eV, mostly on its GW or hard potentials, with real-space projectors and from a rough start in RPBE), on a saddle and the minima on its two sides, as rev-vdW-DF2 made them from a learned potential's path. They share the slab of 64 atoms, the k-mesh and the smearing. Both values are without spin, so that they can be compared. rev-vdW-DF2 found no moment at the saddle, though r²SCAN may have a lower, magnetic state. The minima needn't be the lowest states of the reactants and products, and a star marks what is adsorbed. This tests the programs, and says nothing of the functional's own error.", "bonded": {"before": "C to 1 Al and 1 Rh; O to 1 Al", "top": "C to 1 Al and 2 Rh; O to 2 Al and 1 Rh", "after": "C to 1 Al and 2 Rh; O to 2 Al and 1 Rh"}, "top_above_the_minimum_before_it_eV": {"our DFT code": 1.145, "VASP": 1.136, "difference": "0.009 eV, 0.8% of their mean size"}, "top_above_the_minimum_after_it_eV": {"our DFT code": 1.051, "VASP": 1.061, "difference": "0.010 eV, 0.9% of their mean size"}, "run_times": ["r²SCAN+rVV10 single point on a slab in our DFT code, with a search for lower electronic states, 3 runs (67 atoms): 91 to 224 s each on 16 vCPUs (AMD EPYC, Intel Xeon)."]}